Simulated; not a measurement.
{"formula": "Mg5PtZn4", "space_group": "P4/mmm", "property": "Bader charges", "method": {"name": "r²SCAN, with Bader's analysis of the density", "program": "our DFT code", "known_error": "In our tests on over 100 crystals, our DFT code's and VASP's mean charges of an element differed by 0.01 e in the median, and by about 0.3 e at most, in perchlorates, where our DFT code's match a calculation with all the electrons."}, "notes": ["Sites are numbered by element in the order of the structure's list, and are given only where an element's atoms differ by 0.05 e or more.", "A Bader charge is not an oxidation state: in a salt it's usually smaller, and in an alloy it also counts how the atoms share the space.", "Our own script averages the atoms' charges, and gives any maximum of the density on a bond between two like atoms of a non-metal or metalloid to those atoms.", "Electrons between the atoms, as in an electride, count as an atom's unless the density has a maximum there.", "The values leave out spin–orbit coupling."], "structure": {"cell": {"a": 3.279, "c": 15.757}, "sites": [["Mg", "1a", 0, 0, 0], ["Mg", "2g", 0, 0, 0.204], ["Mg", "2g", 0, 0, 0.4087], ["Pt", "1d", 0.5, 0.5, 0.5], ["Zn", "2h", 0.5, 0.5, 0.1005], ["Zn", "2h", 0.5, 0.5, 0.3094]], "relaxed_in": "r²SCAN", "starting_structure": "a guess, made by putting other elements into a known structure and scaling its cell"}, "values": {"mean_charges_e": {"Mg": 1.56, "Pt": -2.09, "Zn": -1.43}, "charges_of_unlike_sites_e": {"Mg1": 1.54, "Mg2": 1.54, "Mg3": 1.6, "Zn1": -1.56, "Zn2": -1.31}, "mean_basin_volumes_Å3": {"Mg": 6.1, "Pt": 29.3, "Zn": 27.4}}, "ground_state": {"method": "r²SCAN", "program": "our DFT code", "energy_above_hull_meV_per_atom": 97, "magnetic_order": "none"}, "run_times": {"this_property": ["Our DFT code, r²SCAN single point with Bader charges (10 atoms, 512 k-points): 27 s on 4 vCPUs (Intel Xeon)."]}}